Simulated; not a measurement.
{"formula": "NaTaS6", "space_group": "Cc", "property": "orbital make-up of the electronic states", "method": {"name": "r²SCAN, with Löwdin's projections of the states", "program": "our DFT code", "known_error": "In our tests on 61 crystals, our DFT code and VASP agreed within 0.05 eV on a centre and 1 point on a share nine times in ten, but another choice of orbitals often changes a share by 10 to 60% of itself, and typically moves a centre by 0.1 eV, or by 0.3 for an early metal's d and 0.7 for a metal's p."}, "notes": ["Our DFT code projects the states on free atoms' orbitals, made orthogonal by Löwdin's method, and our own script averages over energy, so counts and shares are approximate.", "A shell's centre is the mean energy of the middle 80% of its filled states, over all its element's atoms, and its marks are the means around their 10% and 90% points. Its count includes its share of the bonds, so a formally empty shell has one too.", "Energies are from the valence-band top, and states are counted down to −17 eV. A shell may have gaps between its marks, so its centre is a mean and needn't be a level. Weight in a distant band can pull a mark far out, and the centre too.", "The shares of the highest filled and the lowest empty state are means over any states that are degenerate with them. Those within 0.3 eV can differ, since a flatter band nearby can outweigh that state.", "The rest of the states lies in shells that aren't named, such as most elements' outer s, or in no orbital, as between the atoms. Most metals' empty p shells aren't projected on, so their neighbours' counts and shares take in part of that weight.", "These states are calculated without spin–orbit coupling, which would split Ta 5d.", "The remaining notes are on the crystal's structure and ground state.", "The gap in r²SCAN is typically 20 to 30% too narrow, by our tests."], "values": {"filled_shells": {"Ta 5d": {"electrons_per_atom": 3.7, "centre_eV": null, "lower_mark_eV": null, "upper_mark_eV": -1.0}, "S 3p": {"electrons_per_atom": 4.3, "centre_eV": -3.44, "lower_mark_eV": -7.2, "upper_mark_eV": -0.7}}, "shares_within_0.3_eV_of_the_valence_band_top_percent": {"S 3p": 87, "Ta 5d": 9, "the rest": 4}, "shares_within_0.3_eV_of_the_conduction_band_bottom_percent": {"S 3p": 53, "Ta 5d": 34, "the rest": 12}, "shares_of_the_highest_filled_state_percent": {"S 3p": 87, "Ta 5d": 10, "the rest": 3}, "shares_of_the_lowest_empty_state_percent": {"S 3p": 45, "Ta 5d": 44, "the rest": 11}}, "structure": {"cell": {"a": 7.593, "b": 12.772, "c": 7.19, "beta": 97.61}, "sites": [["Na", "4a", 0, 0.1679, 0], ["Ta", "4a", 0.0108, 0.4858, 0.2502], ["S", "4a", 0.1074, 0.3625, 0.5162], ["S", "4a", 0.1588, 0.39, 0.0064], ["S", "4a", 0.2612, 0.0253, 0.4677], ["S", "4a", 0.314, 0.14, 0.28], ["S", "4a", 0.3348, 0.4707, 0.1974], ["S", "4a", 0.404, 0.1945, 0.8235]], "relaxed_in": "r²SCAN", "starting_structure": "a guess, made by putting other elements into another crystal's structure, and relaxing or resizing it with learned potentials"}, "ground_state": {"method": "r²SCAN", "program": "our DFT code", "energy_above_hull_meV_per_atom": 10, "magnetic_order": "none"}, "notes_on_the_results": {"notes": ["Part of Ta 5d lies far down, among the s bands, which pull its lower mark down to −11.2 eV, and can pull its centre too, which comes out at −3.86 eV, so neither is given as a value."]}, "run_times": {"this_property": ["Our DFT code, r²SCAN single point with density of states (16 atoms, 4×4×4 k-mesh, 648-point k-mesh for the density of states): 61 s on 16 vCPUs (Intel Xeon)."]}}